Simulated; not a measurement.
{"series": "Thermal ALD on Ni₂Al₃(10-11) with AlI3 and then H2", "what_changes": "the metal's precursor", "about": "These values are gathered from the members' own records, and the series may have further members that aren't given here. A pair of members is compared in the methods that have both. The methods disagree on it if two put it in opposite orders, each by more than any stated margin, and it's otherwise too close to tell if one is within that margin. Signs are counted likewise. A percentage is null where the mean size is within the margin. Agreement between methods doesn't show that they're right.", "quantities": [{"quantity": "the lowest temperature at which the precursor by itself goes on depositing its metal, or a carbide, nitride, oxide or phosphide of it, in K", "methods_and_checks": ["Our own mean-field simulations of thermal ALD on one face of the film, every 25 °C from 50 to 650 °C, with rate constants from plane-wave DFT: rev-vdW-DF2's structures and vibrations, and each functional's single points. Doses are 10 Pa of the precursor for 2 s and 100 Pa of each co-reactant for 10 s. optB88-vdW is close kin to rev-vdW-DF2, and RPBE has no dispersion, which can give a molecule a false barrier to landing. The model has only the film's own surface and buries free carbon only where a quantity says so, so it can miss the decomposition that ends a real window. It assumes that by-products never return, so that an uphill cycle can run, that a dose of Si or B limits itself, and that just one layer of a compound film can react in a cycle, and mixes freely. It also assumes that H and a co-reactant's own species don't crowd the precursor's, though in DFT's layers they do. Many windows rest on that, so a note gives rev-vdW-DF2's value with shared crowding where it differs. Each cycle has its own list of steps, whose choice can change a carbon-bearing precursor's growth hundreds of times, and decide whether there is any. A full layer can jam, since a step's products need their whole size in it, which can give a false lack of growth. Growth can be very sensitive to those sizes: making one residue 7% smaller cut one cycle's a hundredfold, and giving fragments that differ only in H their own sizes, in place of one, moved some onsets by over 200 K, in several functionals alike. Growth counts as the film's where it's near its composition, the precursor doesn't go on depositing with its residues, and no one foreign solid stays favoured, with over one atom a nm² of its foreign elements on the face, through all the doses (in unlimited growth, the precursor's) of the last cycle, or of most of the last ones where they swing. One usually is after some dose, so a real film may be impure. Growth doesn't count as self-limited where a longer dose of the precursor, or of a co-reactant with Al or Zn, was found to raise the deposit steeply, to several layers. All four functionals put every checked deposition from a halide, a carbonyl or RuO4 too far uphill, by about half of its enthalpy's mean size, so a lack of growth, or etching, may be false even where they agree. This model missed our pass mark against published processes (70% of each outcome right, and temperatures within 50 K, better than guessing their median and 75% in order). So did an earlier version, whose cases guided its changes. It ran at its own doses, on flat faces, and is fitted to no case, but wasn't built blind to any. Growth counted, self-limited or not, at any temperature that the paper tried, unless one foreign solid stayed favoured. The figures are rev-vdW-DF2's. Its new cases are too few for a pass. Of 6 processes that grew the metal, it grew it in 3, but all of those are just old cases with one more dose. In 6 that grew an oxide or a nitride, it grew no metal, but nothing else either. For 7 precursors, its temperatures of decomposition were a mean 219 K from the published ones (42% of the absolute temperature; +162 K with its sign), or 120 K (23%; +40 K) if their carbon can become graphite, against 85 K for guessing their median. Many of the published ones are only upper bounds, and one is disputed. On the old cases, which are no test of the changes, it grew the metal in 19 of the 24 that did (RPBE in 4, and rev-vdW-DF2 in 2 if every adsorbate crowds every other), and wrongly in 3 of the 11 that didn't. It was off by 78 K (16%; +58 K) in 18 lowest reported temperatures of growth, against 47 K for guessing, and by 267 K (50%; +255 K) in 8 of decomposition, or 126 K (24%; +37 K) with graphite, against 86 K. Temperatures outside 50 to 650 °C count as those ends, and without graphite 9 of the 15 precursors didn't decompose below 650 °C. Most of the processes that grew the metal burn the ligands of Ru, Rh or Ir, and none confirms the model's growth from a chloride, or of a silicide or an aluminide. The model also missed our pass mark on published processes for Co, Cu, Ni, Pt, W and four nitrides, with no silicide or aluminide among them. They were listed beforehand, but the model was then changed after runs on closely related cycles, and a few weren't calculated. In rev-vdW-DF2 it grew the metal in 13 of 15 that did (7 if every adsorbate crowds every other, and 4 in RPBE), though two of those were only a Cu precursor's own decomposition. The count stayed at 13 until more of nitrogen's steps were added, which made it 14, but that came after these results had been seen, so the gain is no test. It grew the metal in just 2 of 12 more that had been set aside as poorer tests. It grew a conducting nitride in 2 of 10 that did, and only from 450 °C. Of 28 that gave an oxide, another nitride or nothing, it wrongly grew the conductor in 11 (4 with that crowding), and nothing in 14. With O₂ or O₃ as the only co-reactant, all 12 processes of Co, Cu, Ni and W really gave oxides, but it gave the metal in 7. It was off by a mean 122 K (23% of the absolute temperature; +89 K with its sign) in 11 lowest reported temperatures of growth, most of all on the nitrides, against 79 K for guessing their median. In 11 temperatures of decomposition, many only bounds and none on Cu or Ni, it was off by 264 K (51%; +264 K), or 135 K (26%; +84 K) with graphite, against 66 K. Those figures count as 650 °C the 2 that didn't grow below that, and the 7 that didn't decompose (1 with graphite)."], "members": [{"member": "Ni(CH2CHCH2)2", "note": "With shared crowding, 648 K. Any metal from the precursor by itself grows at this compound face's rates, though it would soon cover the face, so such growth may be false. As the precursor lands, a ligand already lets go of much of its hold on the metal, so its binding includes that, and its first barriers aren't those of the whole molecule. Whether a search finds such a form is partly chance, and can make similar precursors' binding differ by over 2 eV. The precursor's carbon has no sink in the model's main runs, so any that stays shuts the face, and limits the growth by assumption. A lack of deposition by the precursor alone, or a window's upper end, is therefore no sign that it's stable. In the other limit, if its carbon can also become graphite with no barrier, which may be too easy, the precursor alone first goes on depositing at 375 °C in rev-vdW-DF2. Only bare C atoms and chains become graphite, so any other fragments can jam the face, and delay that by over 100 K. Near or below the simulated amounts of C*, DFT's layers rebuild the face or react, so their saturation is unsure, and a real face may go on reacting.", "rev-vdW-DF2": 773.0, "optB88-vdW": 798.0}, {"member": "Ni(CH2CHCH2)Cp", "note": "No temperature can be given in RPBE. Any metal from the precursor by itself grows at this compound face's rates, though it would soon cover the face, so such growth may be false. The precursor's carbon has no sink in the model's main runs, so any that stays shuts the face, and limits the growth by assumption. A lack of deposition by the precursor alone, or a window's upper end, is therefore no sign that it's stable. Only bare C atoms and chains become graphite, so any other fragments can jam the face, and delay that by over 100 K."}, {"member": "Ni(CO)4", "note": "No temperature can be given in RPBE. Perhaps lower in optB88-vdW. With shared crowding, 373 K. Any metal from the precursor by itself grows at this compound face's rates, though it would soon cover the face, so such growth may be false. The precursor's carbon has no sink in the model's main runs, so any that stays shuts the face, and limits the growth by assumption. A lack of deposition by the precursor alone, or a window's upper end, is therefore no sign that it's stable. In the other limit, if its carbon can also become graphite with no barrier, which may be too easy, the precursor alone first goes on depositing at 75 °C in rev-vdW-DF2. Only bare C atoms and chains become graphite, so any other fragments can jam the face, and delay that by over 100 K.", "rev-vdW-DF2": 348.0, "r²SCAN+rVV10": 398.0}, {"member": "Ni(EtCp)2", "note": "No temperature can be given in rev-vdW-DF2, r²SCAN+rVV10, optB88-vdW and RPBE. With shared crowding, 873 K. The precursor's carbon has no sink in the model's main runs, so any that stays shuts the face, and limits the growth by assumption. A lack of deposition by the precursor alone, or a window's upper end, is therefore no sign that it's stable. In the other limit, if its carbon can also become graphite with no barrier, which may be too easy, the precursor alone first goes on depositing at 400 °C in rev-vdW-DF2. Only bare C atoms and chains become graphite, so any other fragments can jam the face, and delay that by over 100 K."}, {"member": "Ni(Me-amd)2", "note": "No temperature can be given in r²SCAN+rVV10 and optB88-vdW. With shared crowding, none. Any metal from the precursor by itself grows at this compound face's rates, though it would soon cover the face, so such growth may be false. As the precursor lands, a ligand already lets go of much of its hold on the metal, so its binding includes that, and its first barriers aren't those of the whole molecule. Whether a search finds such a form is partly chance, and can make similar precursors' binding differ by over 2 eV. The precursor's carbon has no sink in the model's main runs, so any that stays shuts the face, and limits the growth by assumption. A lack of deposition by the precursor alone, or a window's upper end, is therefore no sign that it's stable. In the other limit, if its carbon can also become graphite with no barrier, which may be too easy, the precursor alone first goes on depositing at 100 °C in rev-vdW-DF2. Only bare C atoms and chains become graphite, so any other fragments can jam the face, and delay that by over 100 K. Near or below the simulated amounts of C* and N*, DFT's layers rebuild the face or react, so their saturation is unsure, and a real face may go on reacting.", "rev-vdW-DF2": 373.0, "RPBE": 373.0}, {"member": "Ni(PF3)4", "note": "None up to 923 K in rev-vdW-DF2, r²SCAN+rVV10, optB88-vdW and RPBE."}, {"member": "Ni(acac)2", "note": "No temperature can be given in rev-vdW-DF2, r²SCAN+rVV10, optB88-vdW and RPBE. As the precursor lands, a ligand already lets go of much of its hold on the metal, so its binding includes that, and its first barriers aren't those of the whole molecule. Whether a search finds such a form is partly chance, and can make similar precursors' binding differ by over 2 eV. The precursor's carbon has no sink in the model's main runs, so any that stays shuts the face, and limits the growth by assumption. A lack of deposition by the precursor alone, or a window's upper end, is therefore no sign that it's stable. In the other limit, if its carbon can also become graphite with no barrier, which may be too easy, the precursor alone still stops up to 650 °C in rev-vdW-DF2. Other residues, or fragments that don't reach bare C, can still shut the face, so that is no sign of stability either. Near or below the simulated amounts of O*, DFT's layers rebuild the face or react, so their saturation is unsure, and a real face may go on reacting."}, {"member": "Ni(dmap)2", "note": "Any metal from the precursor by itself grows at this compound face's rates, though it would soon cover the face, so such growth may be false. As the precursor lands, a ligand already lets go of much of its hold on the metal, so its binding includes that, and its first barriers aren't those of the whole molecule. Whether a search finds such a form is partly chance, and can make similar precursors' binding differ by over 2 eV. The precursor's carbon has no sink in the model's main runs, so any that stays shuts the face, and limits the growth by assumption. A lack of deposition by the precursor alone, or a window's upper end, is therefore no sign that it's stable. In the other limit, if its carbon can also become graphite with no barrier, which may be too easy, the precursor alone first goes on depositing at 225 °C in rev-vdW-DF2. Only bare C atoms and chains become graphite, so any other fragments can jam the face, and delay that by over 100 K. Near or below the simulated amounts of O*, DFT's layers rebuild the face or react, so their saturation is unsure, and a real face may go on reacting.", "rev-vdW-DF2": 523.0, "r²SCAN+rVV10": 798.0, "optB88-vdW": 673.0, "RPBE": 473.0}, {"member": "Ni(iPr-amd)2", "note": "No temperature can be given in rev-vdW-DF2, r²SCAN+rVV10, optB88-vdW and RPBE. As the precursor lands, a ligand already lets go of much of its hold on the metal, so its binding includes that, and its first barriers aren't those of the whole molecule. Whether a search finds such a form is partly chance, and can make similar precursors' binding differ by over 2 eV. The precursor's carbon has no sink in the model's main runs, so any that stays shuts the face, and limits the growth by assumption. A lack of deposition by the precursor alone, or a window's upper end, is therefore no sign that it's stable. In the other limit, if its carbon can also become graphite with no barrier, which may be too easy, the precursor alone still stops up to 650 °C in rev-vdW-DF2. Other residues, or fragments that don't reach bare C, can still shut the face, so that is no sign of stability either. Near or below the simulated amounts of N*, DFT's layers rebuild the face or react, so their saturation is unsure, and a real face may go on reacting."}, {"member": "Ni(iPr-dad)2", "note": "No temperature can be given in rev-vdW-DF2, r²SCAN+rVV10, optB88-vdW and RPBE. As the precursor lands, a ligand already lets go of much of its hold on the metal, so its binding includes that, and its first barriers aren't those of the whole molecule. Whether a search finds such a form is partly chance, and can make similar precursors' binding differ by over 2 eV. The precursor's carbon has no sink in the model's main runs, so any that stays shuts the face, and limits the growth by assumption. A lack of deposition by the precursor alone, or a window's upper end, is therefore no sign that it's stable. In the other limit, if its carbon can also become graphite with no barrier, which may be too easy, the precursor alone still stops up to 650 °C in rev-vdW-DF2. Other residues, or fragments that don't reach bare C, can still shut the face, so that is no sign of stability either."}, {"member": "Ni(tmeda)Cl2", "note": "No temperature can be given in rev-vdW-DF2, r²SCAN+rVV10, optB88-vdW and RPBE. As the precursor lands, a ligand already lets go of much of its hold on the metal, so its binding includes that, and its first barriers aren't those of the whole molecule. Whether a search finds such a form is partly chance, and can make similar precursors' binding differ by over 2 eV. The precursor's carbon has no sink in the model's main runs, so any that stays shuts the face, and limits the growth by assumption. A lack of deposition by the precursor alone, or a window's upper end, is therefore no sign that it's stable. In the other limit, if its carbon can also become graphite with no barrier, which may be too easy, the precursor alone still stops up to 650 °C in rev-vdW-DF2. Other residues, or fragments that don't reach bare C, can still shut the face, so that is no sign of stability either. Each functional takes free Ni(tmeda)Cl2 at its own lowest spin, with 0 unpaired electrons in rev-vdW-DF2, but 2 in r²SCAN+rVV10 and 2 in RPBE. On the face they all began from rev-vdW-DF2's spin, so one that favours another may bind it too weakly, by up to several tenths of an eV."}, {"member": "NiCl2", "note": "For this halide the functionals may err downhill. rev-vdW-DF2's enthalpy of NiCl2(g) → Ni(s) + Cl2(g) at 25 °C is 0.29 eV, 63% under CCSD(T)'s 0.78 (which uses the metal's measured sublimation), and optB88-vdW's is near it. So their growth, above all by the precursor alone, may be false or begin too cold. Any metal from the precursor by itself grows at this compound face's rates, though it would soon cover the face, so such growth may be false. In rev-vdW-DF2 NiCl2's dose is over 10,000 times its vapour pressure at 50 to 275 °C, so it would probably just condense there. The model doesn't let it, so any growth there may be false.", "rev-vdW-DF2": 473.0, "r²SCAN+rVV10": 923.0, "optB88-vdW": 573.0, "RPBE": 898.0}, {"member": "NiCp(NO)", "note": "No temperature can be given in rev-vdW-DF2, r²SCAN+rVV10 and optB88-vdW. Any metal from the precursor by itself grows at this compound face's rates, though it would soon cover the face, so such growth may be false. The precursor's carbon has no sink in the model's main runs, so any that stays shuts the face, and limits the growth by assumption. A lack of deposition by the precursor alone, or a window's upper end, is therefore no sign that it's stable. In the other limit, if its carbon can also become graphite with no barrier, which may be too easy, the precursor alone still stops up to 650 °C in rev-vdW-DF2. Other residues, or fragments that don't reach bare C, can still shut the face, so that is no sign of stability either. Near or below the simulated amounts of O*, DFT's layers rebuild the face or react, so their saturation is unsure, and a real face may go on reacting.", "RPBE": 923.0}, {"member": "NiCp2", "note": "No temperature can be given in rev-vdW-DF2, r²SCAN+rVV10, optB88-vdW and RPBE. The precursor's carbon has no sink in the model's main runs, so any that stays shuts the face, and limits the growth by assumption. A lack of deposition by the precursor alone, or a window's upper end, is therefore no sign that it's stable. In the other limit, if its carbon can also become graphite with no barrier, which may be too easy, the precursor alone first goes on depositing at 450 °C in rev-vdW-DF2. Only bare C atoms and chains become graphite, so any other fragments can jam the face, and delay that by over 100 K."}]}, {"quantity": "the lowest temperature at which one dose of the precursor by itself leaves a C atom a nm² in broken ligands, in K", "methods_and_checks": ["Our own mean-field simulations of thermal ALD on one face of the film, every 25 °C from 50 to 650 °C, with rate constants from plane-wave DFT: rev-vdW-DF2's structures and vibrations, and each functional's single points. Doses are 10 Pa of the precursor for 2 s and 100 Pa of each co-reactant for 10 s. optB88-vdW is close kin to rev-vdW-DF2, and RPBE has no dispersion, which can give a molecule a false barrier to landing. The model has only the film's own surface and buries free carbon only where a quantity says so, so it can miss the decomposition that ends a real window. It assumes that by-products never return, so that an uphill cycle can run, that a dose of Si or B limits itself, and that just one layer of a compound film can react in a cycle, and mixes freely. It also assumes that H and a co-reactant's own species don't crowd the precursor's, though in DFT's layers they do. Many windows rest on that, so a note gives rev-vdW-DF2's value with shared crowding where it differs. Each cycle has its own list of steps, whose choice can change a carbon-bearing precursor's growth hundreds of times, and decide whether there is any. A full layer can jam, since a step's products need their whole size in it, which can give a false lack of growth. Growth can be very sensitive to those sizes: making one residue 7% smaller cut one cycle's a hundredfold, and giving fragments that differ only in H their own sizes, in place of one, moved some onsets by over 200 K, in several functionals alike. Growth counts as the film's where it's near its composition, the precursor doesn't go on depositing with its residues, and no one foreign solid stays favoured, with over one atom a nm² of its foreign elements on the face, through all the doses (in unlimited growth, the precursor's) of the last cycle, or of most of the last ones where they swing. One usually is after some dose, so a real film may be impure. Growth doesn't count as self-limited where a longer dose of the precursor, or of a co-reactant with Al or Zn, was found to raise the deposit steeply, to several layers. All four functionals put every checked deposition from a halide, a carbonyl or RuO4 too far uphill, by about half of its enthalpy's mean size, so a lack of growth, or etching, may be false even where they agree. This model missed our pass mark against published processes (70% of each outcome right, and temperatures within 50 K, better than guessing their median and 75% in order). So did an earlier version, whose cases guided its changes. It ran at its own doses, on flat faces, and is fitted to no case, but wasn't built blind to any. Growth counted, self-limited or not, at any temperature that the paper tried, unless one foreign solid stayed favoured. The figures are rev-vdW-DF2's. Its new cases are too few for a pass. Of 6 processes that grew the metal, it grew it in 3, but all of those are just old cases with one more dose. In 6 that grew an oxide or a nitride, it grew no metal, but nothing else either. For 7 precursors, its temperatures of decomposition were a mean 219 K from the published ones (42% of the absolute temperature; +162 K with its sign), or 120 K (23%; +40 K) if their carbon can become graphite, against 85 K for guessing their median. Many of the published ones are only upper bounds, and one is disputed. On the old cases, which are no test of the changes, it grew the metal in 19 of the 24 that did (RPBE in 4, and rev-vdW-DF2 in 2 if every adsorbate crowds every other), and wrongly in 3 of the 11 that didn't. It was off by 78 K (16%; +58 K) in 18 lowest reported temperatures of growth, against 47 K for guessing, and by 267 K (50%; +255 K) in 8 of decomposition, or 126 K (24%; +37 K) with graphite, against 86 K. Temperatures outside 50 to 650 °C count as those ends, and without graphite 9 of the 15 precursors didn't decompose below 650 °C. Most of the processes that grew the metal burn the ligands of Ru, Rh or Ir, and none confirms the model's growth from a chloride, or of a silicide or an aluminide. The model also missed our pass mark on published processes for Co, Cu, Ni, Pt, W and four nitrides, with no silicide or aluminide among them. They were listed beforehand, but the model was then changed after runs on closely related cycles, and a few weren't calculated. In rev-vdW-DF2 it grew the metal in 13 of 15 that did (7 if every adsorbate crowds every other, and 4 in RPBE), though two of those were only a Cu precursor's own decomposition. The count stayed at 13 until more of nitrogen's steps were added, which made it 14, but that came after these results had been seen, so the gain is no test. It grew the metal in just 2 of 12 more that had been set aside as poorer tests. It grew a conducting nitride in 2 of 10 that did, and only from 450 °C. Of 28 that gave an oxide, another nitride or nothing, it wrongly grew the conductor in 11 (4 with that crowding), and nothing in 14. With O₂ or O₃ as the only co-reactant, all 12 processes of Co, Cu, Ni and W really gave oxides, but it gave the metal in 7. It was off by a mean 122 K (23% of the absolute temperature; +89 K with its sign) in 11 lowest reported temperatures of growth, most of all on the nitrides, against 79 K for guessing their median. In 11 temperatures of decomposition, many only bounds and none on Cu or Ni, it was off by 264 K (51%; +264 K), or 135 K (26%; +84 K) with graphite, against 66 K. Those figures count as 650 °C the 2 that didn't grow below that, and the 7 that didn't decompose (1 with graphite)."], "members": [{"member": "Ni(CH2CHCH2)2", "note": "Perhaps lower in rev-vdW-DF2, r²SCAN+rVV10 and optB88-vdW. Any metal from the precursor by itself grows at this compound face's rates, though it would soon cover the face, so such growth may be false. As the precursor lands, a ligand already lets go of much of its hold on the metal, so its binding includes that, and its first barriers aren't those of the whole molecule. Whether a search finds such a form is partly chance, and can make similar precursors' binding differ by over 2 eV. The precursor's carbon has no sink in the model's main runs, so any that stays shuts the face, and limits the growth by assumption. A lack of deposition by the precursor alone, or a window's upper end, is therefore no sign that it's stable. In the other limit, if its carbon can also become graphite with no barrier, which may be too easy, the precursor alone first goes on depositing at 375 °C in rev-vdW-DF2. Only bare C atoms and chains become graphite, so any other fragments can jam the face, and delay that by over 100 K. Near or below the simulated amounts of C*, DFT's layers rebuild the face or react, so their saturation is unsure, and a real face may go on reacting.", "RPBE": 373.0}, {"member": "Ni(CH2CHCH2)Cp", "note": "Perhaps lower in rev-vdW-DF2, r²SCAN+rVV10, optB88-vdW and RPBE. Any metal from the precursor by itself grows at this compound face's rates, though it would soon cover the face, so such growth may be false. The precursor's carbon has no sink in the model's main runs, so any that stays shuts the face, and limits the growth by assumption. A lack of deposition by the precursor alone, or a window's upper end, is therefore no sign that it's stable. Only bare C atoms and chains become graphite, so any other fragments can jam the face, and delay that by over 100 K."}, {"member": "Ni(CO)4", "note": "None up to 923 K in RPBE. Any metal from the precursor by itself grows at this compound face's rates, though it would soon cover the face, so such growth may be false. The precursor's carbon has no sink in the model's main runs, so any that stays shuts the face, and limits the growth by assumption. A lack of deposition by the precursor alone, or a window's upper end, is therefore no sign that it's stable. In the other limit, if its carbon can also become graphite with no barrier, which may be too easy, the precursor alone first goes on depositing at 75 °C in rev-vdW-DF2. Only bare C atoms and chains become graphite, so any other fragments can jam the face, and delay that by over 100 K.", "rev-vdW-DF2": 398.0, "r²SCAN+rVV10": 473.0, "optB88-vdW": 348.0}, {"member": "Ni(EtCp)2", "note": "None up to 923 K in RPBE. Perhaps lower in rev-vdW-DF2 and optB88-vdW. The precursor's carbon has no sink in the model's main runs, so any that stays shuts the face, and limits the growth by assumption. A lack of deposition by the precursor alone, or a window's upper end, is therefore no sign that it's stable. In the other limit, if its carbon can also become graphite with no barrier, which may be too easy, the precursor alone first goes on depositing at 400 °C in rev-vdW-DF2. Only bare C atoms and chains become graphite, so any other fragments can jam the face, and delay that by over 100 K.", "r²SCAN+rVV10": 348.0}, {"member": "Ni(Me-amd)2", "note": "Perhaps lower in rev-vdW-DF2, r²SCAN+rVV10, optB88-vdW and RPBE. Any metal from the precursor by itself grows at this compound face's rates, though it would soon cover the face, so such growth may be false. As the precursor lands, a ligand already lets go of much of its hold on the metal, so its binding includes that, and its first barriers aren't those of the whole molecule. Whether a search finds such a form is partly chance, and can make similar precursors' binding differ by over 2 eV. The precursor's carbon has no sink in the model's main runs, so any that stays shuts the face, and limits the growth by assumption. A lack of deposition by the precursor alone, or a window's upper end, is therefore no sign that it's stable. In the other limit, if its carbon can also become graphite with no barrier, which may be too easy, the precursor alone first goes on depositing at 100 °C in rev-vdW-DF2. Only bare C atoms and chains become graphite, so any other fragments can jam the face, and delay that by over 100 K. Near or below the simulated amounts of C* and N*, DFT's layers rebuild the face or react, so their saturation is unsure, and a real face may go on reacting."}, {"member": "Ni(acac)2", "note": "Perhaps lower in rev-vdW-DF2, r²SCAN+rVV10, optB88-vdW and RPBE. As the precursor lands, a ligand already lets go of much of its hold on the metal, so its binding includes that, and its first barriers aren't those of the whole molecule. Whether a search finds such a form is partly chance, and can make similar precursors' binding differ by over 2 eV. The precursor's carbon has no sink in the model's main runs, so any that stays shuts the face, and limits the growth by assumption. A lack of deposition by the precursor alone, or a window's upper end, is therefore no sign that it's stable. In the other limit, if its carbon can also become graphite with no barrier, which may be too easy, the precursor alone still stops up to 650 °C in rev-vdW-DF2. Other residues, or fragments that don't reach bare C, can still shut the face, so that is no sign of stability either. Near or below the simulated amounts of O*, DFT's layers rebuild the face or react, so their saturation is unsure, and a real face may go on reacting."}, {"member": "Ni(dmap)2", "note": "None up to 923 K in RPBE. Any metal from the precursor by itself grows at this compound face's rates, though it would soon cover the face, so such growth may be false. As the precursor lands, a ligand already lets go of much of its hold on the metal, so its binding includes that, and its first barriers aren't those of the whole molecule. Whether a search finds such a form is partly chance, and can make similar precursors' binding differ by over 2 eV. The precursor's carbon has no sink in the model's main runs, so any that stays shuts the face, and limits the growth by assumption. A lack of deposition by the precursor alone, or a window's upper end, is therefore no sign that it's stable. In the other limit, if its carbon can also become graphite with no barrier, which may be too easy, the precursor alone first goes on depositing at 225 °C in rev-vdW-DF2. Only bare C atoms and chains become graphite, so any other fragments can jam the face, and delay that by over 100 K. Near or below the simulated amounts of O*, DFT's layers rebuild the face or react, so their saturation is unsure, and a real face may go on reacting.", "rev-vdW-DF2": 473.0, "r²SCAN+rVV10": 473.0, "optB88-vdW": 473.0}, {"member": "Ni(iPr-amd)2", "note": "Perhaps lower in optB88-vdW and RPBE. As the precursor lands, a ligand already lets go of much of its hold on the metal, so its binding includes that, and its first barriers aren't those of the whole molecule. Whether a search finds such a form is partly chance, and can make similar precursors' binding differ by over 2 eV. The precursor's carbon has no sink in the model's main runs, so any that stays shuts the face, and limits the growth by assumption. A lack of deposition by the precursor alone, or a window's upper end, is therefore no sign that it's stable. In the other limit, if its carbon can also become graphite with no barrier, which may be too easy, the precursor alone still stops up to 650 °C in rev-vdW-DF2. Other residues, or fragments that don't reach bare C, can still shut the face, so that is no sign of stability either. Near or below the simulated amounts of N*, DFT's layers rebuild the face or react, so their saturation is unsure, and a real face may go on reacting.", "rev-vdW-DF2": 348.0, "r²SCAN+rVV10": 398.0}, {"member": "Ni(iPr-dad)2", "note": "None up to 923 K in RPBE. Perhaps lower in optB88-vdW. As the precursor lands, a ligand already lets go of much of its hold on the metal, so its binding includes that, and its first barriers aren't those of the whole molecule. Whether a search finds such a form is partly chance, and can make similar precursors' binding differ by over 2 eV. The precursor's carbon has no sink in the model's main runs, so any that stays shuts the face, and limits the growth by assumption. A lack of deposition by the precursor alone, or a window's upper end, is therefore no sign that it's stable. In the other limit, if its carbon can also become graphite with no barrier, which may be too easy, the precursor alone still stops up to 650 °C in rev-vdW-DF2. Other residues, or fragments that don't reach bare C, can still shut the face, so that is no sign of stability either.", "rev-vdW-DF2": 348.0, "r²SCAN+rVV10": 348.0}, {"member": "Ni(tmeda)Cl2", "note": "None up to 923 K in rev-vdW-DF2, r²SCAN+rVV10, optB88-vdW and RPBE. As the precursor lands, a ligand already lets go of much of its hold on the metal, so its binding includes that, and its first barriers aren't those of the whole molecule. Whether a search finds such a form is partly chance, and can make similar precursors' binding differ by over 2 eV. The precursor's carbon has no sink in the model's main runs, so any that stays shuts the face, and limits the growth by assumption. A lack of deposition by the precursor alone, or a window's upper end, is therefore no sign that it's stable. In the other limit, if its carbon can also become graphite with no barrier, which may be too easy, the precursor alone still stops up to 650 °C in rev-vdW-DF2. Other residues, or fragments that don't reach bare C, can still shut the face, so that is no sign of stability either. Each functional takes free Ni(tmeda)Cl2 at its own lowest spin, with 0 unpaired electrons in rev-vdW-DF2, but 2 in r²SCAN+rVV10 and 2 in RPBE. On the face they all began from rev-vdW-DF2's spin, so one that favours another may bind it too weakly, by up to several tenths of an eV."}, {"member": "NiCp(NO)", "note": "Any metal from the precursor by itself grows at this compound face's rates, though it would soon cover the face, so such growth may be false. The precursor's carbon has no sink in the model's main runs, so any that stays shuts the face, and limits the growth by assumption. A lack of deposition by the precursor alone, or a window's upper end, is therefore no sign that it's stable. In the other limit, if its carbon can also become graphite with no barrier, which may be too easy, the precursor alone still stops up to 650 °C in rev-vdW-DF2. Other residues, or fragments that don't reach bare C, can still shut the face, so that is no sign of stability either. Near or below the simulated amounts of O*, DFT's layers rebuild the face or react, so their saturation is unsure, and a real face may go on reacting.", "r²SCAN+rVV10": 548.0, "optB88-vdW": 523.0, "RPBE": 548.0}, {"member": "NiCp2", "note": "None up to 923 K in RPBE. The precursor's carbon has no sink in the model's main runs, so any that stays shuts the face, and limits the growth by assumption. A lack of deposition by the precursor alone, or a window's upper end, is therefore no sign that it's stable. In the other limit, if its carbon can also become graphite with no barrier, which may be too easy, the precursor alone first goes on depositing at 450 °C in rev-vdW-DF2. Only bare C atoms and chains become graphite, so any other fragments can jam the face, and delay that by over 100 K."}]}, {"quantity": "the lowest temperature at which the precursor by itself goes on depositing if its carbon can also become graphite with no barrier, in K", "methods_and_checks": ["Our own mean-field simulations of thermal ALD on one face of the film, every 25 °C from 50 to 650 °C, with rate constants from plane-wave DFT: rev-vdW-DF2's structures and vibrations, and each functional's single points. Doses are 10 Pa of the precursor for 2 s and 100 Pa of each co-reactant for 10 s. optB88-vdW is close kin to rev-vdW-DF2, and RPBE has no dispersion, which can give a molecule a false barrier to landing. The model has only the film's own surface and buries free carbon only where a quantity says so, so it can miss the decomposition that ends a real window. It assumes that by-products never return, so that an uphill cycle can run, that a dose of Si or B limits itself, and that just one layer of a compound film can react in a cycle, and mixes freely. It also assumes that H and a co-reactant's own species don't crowd the precursor's, though in DFT's layers they do. Many windows rest on that, so a note gives rev-vdW-DF2's value with shared crowding where it differs. Each cycle has its own list of steps, whose choice can change a carbon-bearing precursor's growth hundreds of times, and decide whether there is any. A full layer can jam, since a step's products need their whole size in it, which can give a false lack of growth. Growth can be very sensitive to those sizes: making one residue 7% smaller cut one cycle's a hundredfold, and giving fragments that differ only in H their own sizes, in place of one, moved some onsets by over 200 K, in several functionals alike. Growth counts as the film's where it's near its composition, the precursor doesn't go on depositing with its residues, and no one foreign solid stays favoured, with over one atom a nm² of its foreign elements on the face, through all the doses (in unlimited growth, the precursor's) of the last cycle, or of most of the last ones where they swing. One usually is after some dose, so a real film may be impure. Growth doesn't count as self-limited where a longer dose of the precursor, or of a co-reactant with Al or Zn, was found to raise the deposit steeply, to several layers. All four functionals put every checked deposition from a halide, a carbonyl or RuO4 too far uphill, by about half of its enthalpy's mean size, so a lack of growth, or etching, may be false even where they agree. This model missed our pass mark against published processes (70% of each outcome right, and temperatures within 50 K, better than guessing their median and 75% in order). So did an earlier version, whose cases guided its changes. It ran at its own doses, on flat faces, and is fitted to no case, but wasn't built blind to any. Growth counted, self-limited or not, at any temperature that the paper tried, unless one foreign solid stayed favoured. The figures are rev-vdW-DF2's. Its new cases are too few for a pass. Of 6 processes that grew the metal, it grew it in 3, but all of those are just old cases with one more dose. In 6 that grew an oxide or a nitride, it grew no metal, but nothing else either. For 7 precursors, its temperatures of decomposition were a mean 219 K from the published ones (42% of the absolute temperature; +162 K with its sign), or 120 K (23%; +40 K) if their carbon can become graphite, against 85 K for guessing their median. Many of the published ones are only upper bounds, and one is disputed. On the old cases, which are no test of the changes, it grew the metal in 19 of the 24 that did (RPBE in 4, and rev-vdW-DF2 in 2 if every adsorbate crowds every other), and wrongly in 3 of the 11 that didn't. It was off by 78 K (16%; +58 K) in 18 lowest reported temperatures of growth, against 47 K for guessing, and by 267 K (50%; +255 K) in 8 of decomposition, or 126 K (24%; +37 K) with graphite, against 86 K. Temperatures outside 50 to 650 °C count as those ends, and without graphite 9 of the 15 precursors didn't decompose below 650 °C. Most of the processes that grew the metal burn the ligands of Ru, Rh or Ir, and none confirms the model's growth from a chloride, or of a silicide or an aluminide. The model also missed our pass mark on published processes for Co, Cu, Ni, Pt, W and four nitrides, with no silicide or aluminide among them. They were listed beforehand, but the model was then changed after runs on closely related cycles, and a few weren't calculated. In rev-vdW-DF2 it grew the metal in 13 of 15 that did (7 if every adsorbate crowds every other, and 4 in RPBE), though two of those were only a Cu precursor's own decomposition. The count stayed at 13 until more of nitrogen's steps were added, which made it 14, but that came after these results had been seen, so the gain is no test. It grew the metal in just 2 of 12 more that had been set aside as poorer tests. It grew a conducting nitride in 2 of 10 that did, and only from 450 °C. Of 28 that gave an oxide, another nitride or nothing, it wrongly grew the conductor in 11 (4 with that crowding), and nothing in 14. With O₂ or O₃ as the only co-reactant, all 12 processes of Co, Cu, Ni and W really gave oxides, but it gave the metal in 7. It was off by a mean 122 K (23% of the absolute temperature; +89 K with its sign) in 11 lowest reported temperatures of growth, most of all on the nitrides, against 79 K for guessing their median. In 11 temperatures of decomposition, many only bounds and none on Cu or Ni, it was off by 264 K (51%; +264 K), or 135 K (26%; +84 K) with graphite, against 66 K. Those figures count as 650 °C the 2 that didn't grow below that, and the 7 that didn't decompose (1 with graphite)."], "members": [{"member": "Ni(CH2CHCH2)2", "note": "Any metal from the precursor by itself grows at this compound face's rates, though it would soon cover the face, so such growth may be false. As the precursor lands, a ligand already lets go of much of its hold on the metal, so its binding includes that, and its first barriers aren't those of the whole molecule. Whether a search finds such a form is partly chance, and can make similar precursors' binding differ by over 2 eV. The precursor's carbon has no sink in the model's main runs, so any that stays shuts the face, and limits the growth by assumption. A lack of deposition by the precursor alone, or a window's upper end, is therefore no sign that it's stable. In the other limit, if its carbon can also become graphite with no barrier, which may be too easy, the precursor alone first goes on depositing at 375 °C in rev-vdW-DF2. Only bare C atoms and chains become graphite, so any other fragments can jam the face, and delay that by over 100 K. Near or below the simulated amounts of C*, DFT's layers rebuild the face or react, so their saturation is unsure, and a real face may go on reacting.", "rev-vdW-DF2": 648.0, "r²SCAN+rVV10": 698.0, "optB88-vdW": 673.0, "RPBE": 673.0}, {"member": "Ni(CH2CHCH2)Cp", "note": "With shared crowding, 798 K. Any metal from the precursor by itself grows at this compound face's rates, though it would soon cover the face, so such growth may be false. The precursor's carbon has no sink in the model's main runs, so any that stays shuts the face, and limits the growth by assumption. A lack of deposition by the precursor alone, or a window's upper end, is therefore no sign that it's stable. Only bare C atoms and chains become graphite, so any other fragments can jam the face, and delay that by over 100 K."}, {"member": "Ni(CO)4", "note": "No temperature can be given in RPBE. Perhaps lower in optB88-vdW. With shared crowding, 373 K. Any metal from the precursor by itself grows at this compound face's rates, though it would soon cover the face, so such growth may be false. The precursor's carbon has no sink in the model's main runs, so any that stays shuts the face, and limits the growth by assumption. A lack of deposition by the precursor alone, or a window's upper end, is therefore no sign that it's stable. In the other limit, if its carbon can also become graphite with no barrier, which may be too easy, the precursor alone first goes on depositing at 75 °C in rev-vdW-DF2. Only bare C atoms and chains become graphite, so any other fragments can jam the face, and delay that by over 100 K.", "rev-vdW-DF2": 348.0, "r²SCAN+rVV10": 423.0}, {"member": "Ni(EtCp)2", "note": "No temperature can be given in RPBE. With shared crowding, none. The precursor's carbon has no sink in the model's main runs, so any that stays shuts the face, and limits the growth by assumption. A lack of deposition by the precursor alone, or a window's upper end, is therefore no sign that it's stable. In the other limit, if its carbon can also become graphite with no barrier, which may be too easy, the precursor alone first goes on depositing at 400 °C in rev-vdW-DF2. Only bare C atoms and chains become graphite, so any other fragments can jam the face, and delay that by over 100 K.", "rev-vdW-DF2": 673.0, "r²SCAN+rVV10": 723.0, "optB88-vdW": 673.0}, {"member": "Ni(Me-amd)2", "note": "No temperature can be given in r²SCAN+rVV10 and optB88-vdW. With shared crowding, none. Any metal from the precursor by itself grows at this compound face's rates, though it would soon cover the face, so such growth may be false. As the precursor lands, a ligand already lets go of much of its hold on the metal, so its binding includes that, and its first barriers aren't those of the whole molecule. Whether a search finds such a form is partly chance, and can make similar precursors' binding differ by over 2 eV. The precursor's carbon has no sink in the model's main runs, so any that stays shuts the face, and limits the growth by assumption. A lack of deposition by the precursor alone, or a window's upper end, is therefore no sign that it's stable. In the other limit, if its carbon can also become graphite with no barrier, which may be too easy, the precursor alone first goes on depositing at 100 °C in rev-vdW-DF2. Only bare C atoms and chains become graphite, so any other fragments can jam the face, and delay that by over 100 K. Near or below the simulated amounts of C* and N*, DFT's layers rebuild the face or react, so their saturation is unsure, and a real face may go on reacting.", "rev-vdW-DF2": 373.0, "RPBE": 373.0}, {"member": "Ni(acac)2", "note": "No temperature can be given in rev-vdW-DF2, r²SCAN+rVV10, optB88-vdW and RPBE. As the precursor lands, a ligand already lets go of much of its hold on the metal, so its binding includes that, and its first barriers aren't those of the whole molecule. Whether a search finds such a form is partly chance, and can make similar precursors' binding differ by over 2 eV. The precursor's carbon has no sink in the model's main runs, so any that stays shuts the face, and limits the growth by assumption. A lack of deposition by the precursor alone, or a window's upper end, is therefore no sign that it's stable. In the other limit, if its carbon can also become graphite with no barrier, which may be too easy, the precursor alone still stops up to 650 °C in rev-vdW-DF2. Other residues, or fragments that don't reach bare C, can still shut the face, so that is no sign of stability either. Near or below the simulated amounts of O*, DFT's layers rebuild the face or react, so their saturation is unsure, and a real face may go on reacting."}, {"member": "Ni(dmap)2", "note": "With shared crowding, 523 K. Any metal from the precursor by itself grows at this compound face's rates, though it would soon cover the face, so such growth may be false. As the precursor lands, a ligand already lets go of much of its hold on the metal, so its binding includes that, and its first barriers aren't those of the whole molecule. Whether a search finds such a form is partly chance, and can make similar precursors' binding differ by over 2 eV. The precursor's carbon has no sink in the model's main runs, so any that stays shuts the face, and limits the growth by assumption. A lack of deposition by the precursor alone, or a window's upper end, is therefore no sign that it's stable. In the other limit, if its carbon can also become graphite with no barrier, which may be too easy, the precursor alone first goes on depositing at 225 °C in rev-vdW-DF2. Only bare C atoms and chains become graphite, so any other fragments can jam the face, and delay that by over 100 K. Near or below the simulated amounts of O*, DFT's layers rebuild the face or react, so their saturation is unsure, and a real face may go on reacting.", "r²SCAN+rVV10": 523.0, "RPBE": 473.0}, {"member": "Ni(iPr-amd)2", "note": "No temperature can be given in rev-vdW-DF2, r²SCAN+rVV10, optB88-vdW and RPBE. As the precursor lands, a ligand already lets go of much of its hold on the metal, so its binding includes that, and its first barriers aren't those of the whole molecule. Whether a search finds such a form is partly chance, and can make similar precursors' binding differ by over 2 eV. The precursor's carbon has no sink in the model's main runs, so any that stays shuts the face, and limits the growth by assumption. A lack of deposition by the precursor alone, or a window's upper end, is therefore no sign that it's stable. In the other limit, if its carbon can also become graphite with no barrier, which may be too easy, the precursor alone still stops up to 650 °C in rev-vdW-DF2. Other residues, or fragments that don't reach bare C, can still shut the face, so that is no sign of stability either. Near or below the simulated amounts of N*, DFT's layers rebuild the face or react, so their saturation is unsure, and a real face may go on reacting."}, {"member": "Ni(iPr-dad)2", "note": "No temperature can be given in rev-vdW-DF2, r²SCAN+rVV10, optB88-vdW and RPBE. As the precursor lands, a ligand already lets go of much of its hold on the metal, so its binding includes that, and its first barriers aren't those of the whole molecule. Whether a search finds such a form is partly chance, and can make similar precursors' binding differ by over 2 eV. The precursor's carbon has no sink in the model's main runs, so any that stays shuts the face, and limits the growth by assumption. A lack of deposition by the precursor alone, or a window's upper end, is therefore no sign that it's stable. In the other limit, if its carbon can also become graphite with no barrier, which may be too easy, the precursor alone still stops up to 650 °C in rev-vdW-DF2. Other residues, or fragments that don't reach bare C, can still shut the face, so that is no sign of stability either."}, {"member": "Ni(tmeda)Cl2", "note": "No temperature can be given in rev-vdW-DF2, r²SCAN+rVV10, optB88-vdW and RPBE. As the precursor lands, a ligand already lets go of much of its hold on the metal, so its binding includes that, and its first barriers aren't those of the whole molecule. Whether a search finds such a form is partly chance, and can make similar precursors' binding differ by over 2 eV. The precursor's carbon has no sink in the model's main runs, so any that stays shuts the face, and limits the growth by assumption. A lack of deposition by the precursor alone, or a window's upper end, is therefore no sign that it's stable. In the other limit, if its carbon can also become graphite with no barrier, which may be too easy, the precursor alone still stops up to 650 °C in rev-vdW-DF2. Other residues, or fragments that don't reach bare C, can still shut the face, so that is no sign of stability either. Each functional takes free Ni(tmeda)Cl2 at its own lowest spin, with 0 unpaired electrons in rev-vdW-DF2, but 2 in r²SCAN+rVV10 and 2 in RPBE. On the face they all began from rev-vdW-DF2's spin, so one that favours another may bind it too weakly, by up to several tenths of an eV."}, {"member": "NiCp(NO)", "note": "No temperature can be given in rev-vdW-DF2, r²SCAN+rVV10, optB88-vdW and RPBE. Any metal from the precursor by itself grows at this compound face's rates, though it would soon cover the face, so such growth may be false. The precursor's carbon has no sink in the model's main runs, so any that stays shuts the face, and limits the growth by assumption. A lack of deposition by the precursor alone, or a window's upper end, is therefore no sign that it's stable. In the other limit, if its carbon can also become graphite with no barrier, which may be too easy, the precursor alone still stops up to 650 °C in rev-vdW-DF2. Other residues, or fragments that don't reach bare C, can still shut the face, so that is no sign of stability either. Near or below the simulated amounts of O*, DFT's layers rebuild the face or react, so their saturation is unsure, and a real face may go on reacting."}, {"member": "NiCp2", "note": "No temperature can be given in RPBE. With shared crowding, 773 K. The precursor's carbon has no sink in the model's main runs, so any that stays shuts the face, and limits the growth by assumption. A lack of deposition by the precursor alone, or a window's upper end, is therefore no sign that it's stable. In the other limit, if its carbon can also become graphite with no barrier, which may be too easy, the precursor alone first goes on depositing at 450 °C in rev-vdW-DF2. Only bare C atoms and chains become graphite, so any other fragments can jam the face, and delay that by over 100 K.", "rev-vdW-DF2": 723.0, "optB88-vdW": 698.0}]}, {"quantity": "the width of the film's window of self-limited growth up to 400 °C, in K (25 for each temperature in it)", "methods_and_checks": ["Our own mean-field simulations of thermal ALD on one face of the film, every 25 °C from 50 to 650 °C, with rate constants from plane-wave DFT: rev-vdW-DF2's structures and vibrations, and each functional's single points. Doses are 10 Pa of the precursor for 2 s and 100 Pa of each co-reactant for 10 s. optB88-vdW is close kin to rev-vdW-DF2, and RPBE has no dispersion, which can give a molecule a false barrier to landing. The model has only the film's own surface and buries free carbon only where a quantity says so, so it can miss the decomposition that ends a real window. It assumes that by-products never return, so that an uphill cycle can run, that a dose of Si or B limits itself, and that just one layer of a compound film can react in a cycle, and mixes freely. It also assumes that H and a co-reactant's own species don't crowd the precursor's, though in DFT's layers they do. Many windows rest on that, so a note gives rev-vdW-DF2's value with shared crowding where it differs. Each cycle has its own list of steps, whose choice can change a carbon-bearing precursor's growth hundreds of times, and decide whether there is any. A full layer can jam, since a step's products need their whole size in it, which can give a false lack of growth. Growth can be very sensitive to those sizes: making one residue 7% smaller cut one cycle's a hundredfold, and giving fragments that differ only in H their own sizes, in place of one, moved some onsets by over 200 K, in several functionals alike. Growth counts as the film's where it's near its composition, the precursor doesn't go on depositing with its residues, and no one foreign solid stays favoured, with over one atom a nm² of its foreign elements on the face, through all the doses (in unlimited growth, the precursor's) of the last cycle, or of most of the last ones where they swing. One usually is after some dose, so a real film may be impure. Growth doesn't count as self-limited where a longer dose of the precursor, or of a co-reactant with Al or Zn, was found to raise the deposit steeply, to several layers. All four functionals put every checked deposition from a halide, a carbonyl or RuO4 too far uphill, by about half of its enthalpy's mean size, so a lack of growth, or etching, may be false even where they agree. This model missed our pass mark against published processes (70% of each outcome right, and temperatures within 50 K, better than guessing their median and 75% in order). So did an earlier version, whose cases guided its changes. It ran at its own doses, on flat faces, and is fitted to no case, but wasn't built blind to any. Growth counted, self-limited or not, at any temperature that the paper tried, unless one foreign solid stayed favoured. The figures are rev-vdW-DF2's. Its new cases are too few for a pass. Of 6 processes that grew the metal, it grew it in 3, but all of those are just old cases with one more dose. In 6 that grew an oxide or a nitride, it grew no metal, but nothing else either. For 7 precursors, its temperatures of decomposition were a mean 219 K from the published ones (42% of the absolute temperature; +162 K with its sign), or 120 K (23%; +40 K) if their carbon can become graphite, against 85 K for guessing their median. Many of the published ones are only upper bounds, and one is disputed. On the old cases, which are no test of the changes, it grew the metal in 19 of the 24 that did (RPBE in 4, and rev-vdW-DF2 in 2 if every adsorbate crowds every other), and wrongly in 3 of the 11 that didn't. It was off by 78 K (16%; +58 K) in 18 lowest reported temperatures of growth, against 47 K for guessing, and by 267 K (50%; +255 K) in 8 of decomposition, or 126 K (24%; +37 K) with graphite, against 86 K. Temperatures outside 50 to 650 °C count as those ends, and without graphite 9 of the 15 precursors didn't decompose below 650 °C. Most of the processes that grew the metal burn the ligands of Ru, Rh or Ir, and none confirms the model's growth from a chloride, or of a silicide or an aluminide. The model also missed our pass mark on published processes for Co, Cu, Ni, Pt, W and four nitrides, with no silicide or aluminide among them. They were listed beforehand, but the model was then changed after runs on closely related cycles, and a few weren't calculated. In rev-vdW-DF2 it grew the metal in 13 of 15 that did (7 if every adsorbate crowds every other, and 4 in RPBE), though two of those were only a Cu precursor's own decomposition. The count stayed at 13 until more of nitrogen's steps were added, which made it 14, but that came after these results had been seen, so the gain is no test. It grew the metal in just 2 of 12 more that had been set aside as poorer tests. It grew a conducting nitride in 2 of 10 that did, and only from 450 °C. Of 28 that gave an oxide, another nitride or nothing, it wrongly grew the conductor in 11 (4 with that crowding), and nothing in 14. With O₂ or O₃ as the only co-reactant, all 12 processes of Co, Cu, Ni and W really gave oxides, but it gave the metal in 7. It was off by a mean 122 K (23% of the absolute temperature; +89 K with its sign) in 11 lowest reported temperatures of growth, most of all on the nitrides, against 79 K for guessing their median. In 11 temperatures of decomposition, many only bounds and none on Cu or Ni, it was off by 264 K (51%; +264 K), or 135 K (26%; +84 K) with graphite, against 66 K. Those figures count as 650 °C the 2 that didn't grow below that, and the 7 that didn't decompose (1 with graphite)."], "members": [{"member": "Ni(CH2CHCH2)2", "note": "Any metal from the precursor by itself grows at this compound face's rates, though it would soon cover the face, so such growth may be false. As the precursor lands, a ligand already lets go of much of its hold on the metal, so its binding includes that, and its first barriers aren't those of the whole molecule. Whether a search finds such a form is partly chance, and can make similar precursors' binding differ by over 2 eV. The precursor's carbon has no sink in the model's main runs, so any that stays shuts the face, and limits the growth by assumption. A lack of deposition by the precursor alone, or a window's upper end, is therefore no sign that it's stable. In the other limit, if its carbon can also become graphite with no barrier, which may be too easy, the precursor alone first goes on depositing at 375 °C in rev-vdW-DF2. Only bare C atoms and chains become graphite, so any other fragments can jam the face, and delay that by over 100 K. At 350 °C in optB88-vdW, where no growth is given, Ni starts to deposit within 200 more cycles, though perhaps not as the pure film. A functional was run so long at one temperature at most, so growth may start late at others too. Near or below the simulated amounts of C*, DFT's layers rebuild the face or react, so their saturation is unsure, and a real face may go on reacting.", "rev-vdW-DF2": 0.0, "r²SCAN+rVV10": 0.0, "optB88-vdW": 0.0, "RPBE": 0.0}, {"member": "Ni(CH2CHCH2)Cp", "note": "Any metal from the precursor by itself grows at this compound face's rates, though it would soon cover the face, so such growth may be false. The precursor's carbon has no sink in the model's main runs, so any that stays shuts the face, and limits the growth by assumption. A lack of deposition by the precursor alone, or a window's upper end, is therefore no sign that it's stable. Only bare C atoms and chains become graphite, so any other fragments can jam the face, and delay that by over 100 K.", "rev-vdW-DF2": 0.0, "r²SCAN+rVV10": 0.0, "optB88-vdW": 0.0, "RPBE": 0.0}, {"member": "Ni(CO)4", "note": "Any metal from the precursor by itself grows at this compound face's rates, though it would soon cover the face, so such growth may be false. The precursor's carbon has no sink in the model's main runs, so any that stays shuts the face, and limits the growth by assumption. A lack of deposition by the precursor alone, or a window's upper end, is therefore no sign that it's stable. In the other limit, if its carbon can also become graphite with no barrier, which may be too easy, the precursor alone first goes on depositing at 75 °C in rev-vdW-DF2. Only bare C atoms and chains become graphite, so any other fragments can jam the face, and delay that by over 100 K.", "rev-vdW-DF2": 0.0, "r²SCAN+rVV10": 0.0, "optB88-vdW": 0.0, "RPBE": 0.0}, {"member": "Ni(EtCp)2", "note": "The precursor's carbon has no sink in the model's main runs, so any that stays shuts the face, and limits the growth by assumption. A lack of deposition by the precursor alone, or a window's upper end, is therefore no sign that it's stable. In the other limit, if its carbon can also become graphite with no barrier, which may be too easy, the precursor alone first goes on depositing at 400 °C in rev-vdW-DF2. Only bare C atoms and chains become graphite, so any other fragments can jam the face, and delay that by over 100 K.", "rev-vdW-DF2": 0.0, "r²SCAN+rVV10": 0.0, "optB88-vdW": 0.0, "RPBE": 0.0}, {"member": "Ni(Me-amd)2", "note": "Any metal from the precursor by itself grows at this compound face's rates, though it would soon cover the face, so such growth may be false. As the precursor lands, a ligand already lets go of much of its hold on the metal, so its binding includes that, and its first barriers aren't those of the whole molecule. Whether a search finds such a form is partly chance, and can make similar precursors' binding differ by over 2 eV. The precursor's carbon has no sink in the model's main runs, so any that stays shuts the face, and limits the growth by assumption. A lack of deposition by the precursor alone, or a window's upper end, is therefore no sign that it's stable. In the other limit, if its carbon can also become graphite with no barrier, which may be too easy, the precursor alone first goes on depositing at 100 °C in rev-vdW-DF2. Only bare C atoms and chains become graphite, so any other fragments can jam the face, and delay that by over 100 K. Growth counts as self-limited at 225 to 300, 400 and 575 to 650 °C in rev-vdW-DF2, though it's unlimited at a lower temperature. Only thresholds tell the two apart, so it may still rise in step with the dose. At 100 °C in RPBE, where no growth is given, Ni starts to deposit within 200 more cycles, though perhaps not as the pure film. A functional was run so long at one temperature at most, so growth may start late at others too. Near or below the simulated amounts of C* and N*, DFT's layers rebuild the face or react, so their saturation is unsure, and a real face may go on reacting.", "rev-vdW-DF2": 0.0, "r²SCAN+rVV10": 0.0, "optB88-vdW": 0.0, "RPBE": 0.0}, {"member": "Ni(PF3)4", "rev-vdW-DF2": 0.0, "r²SCAN+rVV10": 0.0, "optB88-vdW": 0.0, "RPBE": 0.0}, {"member": "Ni(acac)2", "note": "As the precursor lands, a ligand already lets go of much of its hold on the metal, so its binding includes that, and its first barriers aren't those of the whole molecule. Whether a search finds such a form is partly chance, and can make similar precursors' binding differ by over 2 eV. The precursor's carbon has no sink in the model's main runs, so any that stays shuts the face, and limits the growth by assumption. A lack of deposition by the precursor alone, or a window's upper end, is therefore no sign that it's stable. In the other limit, if its carbon can also become graphite with no barrier, which may be too easy, the precursor alone still stops up to 650 °C in rev-vdW-DF2. Other residues, or fragments that don't reach bare C, can still shut the face, so that is no sign of stability either. Near or below the simulated amounts of O*, DFT's layers rebuild the face or react, so their saturation is unsure, and a real face may go on reacting.", "rev-vdW-DF2": 0.0, "r²SCAN+rVV10": 0.0, "optB88-vdW": 0.0, "RPBE": 0.0}, {"member": "Ni(dmap)2", "note": "Any metal from the precursor by itself grows at this compound face's rates, though it would soon cover the face, so such growth may be false. As the precursor lands, a ligand already lets go of much of its hold on the metal, so its binding includes that, and its first barriers aren't those of the whole molecule. Whether a search finds such a form is partly chance, and can make similar precursors' binding differ by over 2 eV. The precursor's carbon has no sink in the model's main runs, so any that stays shuts the face, and limits the growth by assumption. A lack of deposition by the precursor alone, or a window's upper end, is therefore no sign that it's stable. In the other limit, if its carbon can also become graphite with no barrier, which may be too easy, the precursor alone first goes on depositing at 225 °C in rev-vdW-DF2. Only bare C atoms and chains become graphite, so any other fragments can jam the face, and delay that by over 100 K. Growth counts as self-limited at 275 to 375, 425 and 500 to 650 °C in rev-vdW-DF2; 575 to 650 °C in r²SCAN+rVV10; 625 to 650 °C in optB88-vdW, though it's unlimited at a lower temperature. Only thresholds tell the two apart, so it may still rise in step with the dose. Near or below the simulated amounts of O*, DFT's layers rebuild the face or react, so their saturation is unsure, and a real face may go on reacting.", "rev-vdW-DF2": 0.0, "r²SCAN+rVV10": 0.0, "optB88-vdW": 0.0, "RPBE": 0.0}, {"member": "Ni(iPr-amd)2", "note": "As the precursor lands, a ligand already lets go of much of its hold on the metal, so its binding includes that, and its first barriers aren't those of the whole molecule. Whether a search finds such a form is partly chance, and can make similar precursors' binding differ by over 2 eV. The precursor's carbon has no sink in the model's main runs, so any that stays shuts the face, and limits the growth by assumption. A lack of deposition by the precursor alone, or a window's upper end, is therefore no sign that it's stable. In the other limit, if its carbon can also become graphite with no barrier, which may be too easy, the precursor alone still stops up to 650 °C in rev-vdW-DF2. Other residues, or fragments that don't reach bare C, can still shut the face, so that is no sign of stability either. Near or below the simulated amounts of N*, DFT's layers rebuild the face or react, so their saturation is unsure, and a real face may go on reacting.", "rev-vdW-DF2": 0.0, "r²SCAN+rVV10": 0.0, "optB88-vdW": 0.0, "RPBE": 0.0}, {"member": "Ni(iPr-dad)2", "note": "As the precursor lands, a ligand already lets go of much of its hold on the metal, so its binding includes that, and its first barriers aren't those of the whole molecule. Whether a search finds such a form is partly chance, and can make similar precursors' binding differ by over 2 eV. The precursor's carbon has no sink in the model's main runs, so any that stays shuts the face, and limits the growth by assumption. A lack of deposition by the precursor alone, or a window's upper end, is therefore no sign that it's stable. In the other limit, if its carbon can also become graphite with no barrier, which may be too easy, the precursor alone still stops up to 650 °C in rev-vdW-DF2. Other residues, or fragments that don't reach bare C, can still shut the face, so that is no sign of stability either.", "rev-vdW-DF2": 0.0, "r²SCAN+rVV10": 0.0, "optB88-vdW": 0.0, "RPBE": 0.0}, {"member": "Ni(tmeda)Cl2", "note": "As the precursor lands, a ligand already lets go of much of its hold on the metal, so its binding includes that, and its first barriers aren't those of the whole molecule. Whether a search finds such a form is partly chance, and can make similar precursors' binding differ by over 2 eV. The precursor's carbon has no sink in the model's main runs, so any that stays shuts the face, and limits the growth by assumption. A lack of deposition by the precursor alone, or a window's upper end, is therefore no sign that it's stable. In the other limit, if its carbon can also become graphite with no barrier, which may be too easy, the precursor alone still stops up to 650 °C in rev-vdW-DF2. Other residues, or fragments that don't reach bare C, can still shut the face, so that is no sign of stability either. Each functional takes free Ni(tmeda)Cl2 at its own lowest spin, with 0 unpaired electrons in rev-vdW-DF2, but 2 in r²SCAN+rVV10 and 2 in RPBE. On the face they all began from rev-vdW-DF2's spin, so one that favours another may bind it too weakly, by up to several tenths of an eV.", "rev-vdW-DF2": 0.0, "r²SCAN+rVV10": 0.0, "optB88-vdW": 0.0, "RPBE": 0.0}, {"member": "NiCl2", "note": "For this halide the functionals may err downhill. rev-vdW-DF2's enthalpy of NiCl2(g) → Ni(s) + Cl2(g) at 25 °C is 0.29 eV, 63% under CCSD(T)'s 0.78 (which uses the metal's measured sublimation), and optB88-vdW's is near it. So their growth, above all by the precursor alone, may be false or begin too cold. Any metal from the precursor by itself grows at this compound face's rates, though it would soon cover the face, so such growth may be false. In rev-vdW-DF2 NiCl2's dose is over 10,000 times its vapour pressure at 50 to 275 °C, so it would probably just condense there. The model doesn't let it, so any growth there may be false.", "rev-vdW-DF2": 0.0, "r²SCAN+rVV10": 0.0, "optB88-vdW": 0.0, "RPBE": 0.0}, {"member": "NiCp(NO)", "note": "Any metal from the precursor by itself grows at this compound face's rates, though it would soon cover the face, so such growth may be false. The precursor's carbon has no sink in the model's main runs, so any that stays shuts the face, and limits the growth by assumption. A lack of deposition by the precursor alone, or a window's upper end, is therefore no sign that it's stable. In the other limit, if its carbon can also become graphite with no barrier, which may be too easy, the precursor alone still stops up to 650 °C in rev-vdW-DF2. Other residues, or fragments that don't reach bare C, can still shut the face, so that is no sign of stability either. Near or below the simulated amounts of O*, DFT's layers rebuild the face or react, so their saturation is unsure, and a real face may go on reacting.", "rev-vdW-DF2": 0.0, "r²SCAN+rVV10": 0.0, "optB88-vdW": 0.0, "RPBE": 0.0}, {"member": "NiCp2", "note": "The precursor's carbon has no sink in the model's main runs, so any that stays shuts the face, and limits the growth by assumption. A lack of deposition by the precursor alone, or a window's upper end, is therefore no sign that it's stable. In the other limit, if its carbon can also become graphite with no barrier, which may be too easy, the precursor alone first goes on depositing at 450 °C in rev-vdW-DF2. Only bare C atoms and chains become graphite, so any other fragments can jam the face, and delay that by over 100 K.", "rev-vdW-DF2": 0.0, "r²SCAN+rVV10": 0.0, "optB88-vdW": 0.0, "RPBE": 0.0}], "agreement": {"margin": 25.0, "all methods but RPBE": {"on_each_member's_sign": {"agree": 0, "disagree": 0, "too_close_to_tell": 14}, "on_each_pair's_order": {"agree": 0, "disagree": 0, "too_close_to_tell": 91}}, "all methods": {"on_each_member's_sign": {"agree": 0, "disagree": 0, "too_close_to_tell": 14}, "on_each_pair's_order": {"agree": 0, "disagree": 0, "too_close_to_tell": 91}}, "r²SCAN+rVV10 against rev-vdW-DF2": {"on_each_member's_sign": {"agree": 0, "disagree": 0, "too_close_to_tell": 14}, "on_each_pair's_order": {"agree": 0, "disagree": 0, "too_close_to_tell": 91}, "mean_difference": 0.0, "mean_absolute_difference_as_percent_of_the_mean_size": null, "mean_absolute_difference_in_changes_between_members_as_percent_of_their_mean_size": null}, "optB88-vdW against rev-vdW-DF2": {"on_each_member's_sign": {"agree": 0, "disagree": 0, "too_close_to_tell": 14}, "on_each_pair's_order": {"agree": 0, "disagree": 0, "too_close_to_tell": 91}, "mean_difference": 0.0, "mean_absolute_difference_as_percent_of_the_mean_size": null, "mean_absolute_difference_in_changes_between_members_as_percent_of_their_mean_size": null}, "RPBE against rev-vdW-DF2": {"on_each_member's_sign": {"agree": 0, "disagree": 0, "too_close_to_tell": 14}, "on_each_pair's_order": {"agree": 0, "disagree": 0, "too_close_to_tell": 91}, "mean_difference": 0.0, "mean_absolute_difference_as_percent_of_the_mean_size": null, "mean_absolute_difference_in_changes_between_members_as_percent_of_their_mean_size": null}}}]}